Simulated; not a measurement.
{"material": "Fd-3m ZnGa₂O₄(100) on Cmcm Sr₃Sn₂O₇(100)", "family": "junctions of semiconductors and insulators", "design": {"substrate": "Sr3Sn2O7", "film": "ZnGa2O4", "fit": 1}, "method": "One abrupt interface between two stoichiometric slabs in vacuum, at 0 K, with the film strained to the substrate. Indices are on the axes of each space group's standard setting. Each crystal was relaxed beforehand in r²SCAN+rVV10 in VASP. The learned potential PET-MAD ranked its faces and endings, and with D3 chose the arrangement, and but for magnetic metals and some other magnets set the film's thinning and inner displacements and each slab's far face, which DFT holds as they are. r²SCAN+rVV10 in our DFT code (PAW, 480 eV, dipole correction) relaxed up to 6 Å on each side of the interface, and the same atoms of each slab alone, for up to three pairs of endings. The values are those of the pair with the highest work of separation less the cost of its two cuts, which is the potential's less what the bare slabs gain in DFT. Band edges are those of the unstrained bulk crystals in HSE06, plus any spin–orbit shift from r²SCAN in VASP, lined up by the atoms' potentials in each slab's middle, and followed to the interface along any field there.", "check_against_measurements": {"summary": "The valence offsets were compared with published measurements on 103 pairs, whatever face was measured, and the conduction offsets on 40, many of them derived from measured gaps. They were 0.91 and 0.93 eV off (root mean square). Half of the valence offsets were within 0.38 eV, but 19 missed by over 1 eV, and the worst by 3.9 eV. Sorted afterwards, those with a face that is said to be made neutral by a partly filled plane, or with a warning of a field, did no better than predicting no change, and those with a gap of over 6 eV were about 1.2 eV off. The work and the dipole are unchecked. About a fifth of the library was added after this comparison: most of its magnets, ordered alloys and semimetals, every crystal of over 24 atoms, and those with Pr, Nd or a noble gas.", "properties": {"valence offset": {"bar": "missed, with a mean error in a change of 0.92 eV, against a bar of 0.35 and 1.76 for predicting no change", "least_change_taken_as_resolved": "0.95 eV"}, "conduction offset": {"bar": "missed, with a mean error in a change of 0.70 eV, against a bar of 0.35 and 1.42 for predicting no change", "least_change_taken_as_resolved": "0.95 eV"}}}, "known_limit": "Our DFT code often warns that a k-mesh, which is shifted off Γ, lacks the crystal's symmetry. For 107 bulk crystals with that warning, the HSE06 gaps were within 0.1 eV of VASP's. Its effect on the slabs is untested.", "warnings": ["Nothing tests how far the two crystals would react in time, or whether this interface could be grown. Other faces, endings or oxygen contents can give very different values."], "caution": "Some of these results are doubtful; see the notes after them.", "substrate": {"formula": "Sr3Sn2O7", "space_group": "Cmcm", "lattice_lengths_A": [20.533, 5.791, 5.709], "face": "(100)", "cells_in_the_ending": 1, "outer_planes_before_relaxing": "Sr₂O₂, Sn₂O₂ at 1.9 Å, O₂ at 2.3 Å", "on_the_relaxed_bare_face": "each element's outermost atom lies at a depth of 0.0 Å for O, 0.2 Å for Sr and 2.0 Å for Sn", "hse06_gap_eV": 4.13, "r2scan_rvv10_gap_without_spin_orbit_coupling_eV": 3.16, "spin_orbit_coupling_included": true, "bare_ionisation_energy_eV": 5.35, "bare_electron_affinity_eV": 1.22}, "film": {"formula": "ZnGa2O4", "space_group": "Fd-3m", "lattice_lengths_A": [8.322, 8.322, 8.322], "face": "(100)", "cells_in_the_ending": 1, "outer_planes_before_relaxing": "GaO₂, Zn at 1.1 Å, Ga₂O₄ at 2.2 Å (the cut goes through a plane of Ga₂O₄, and leaves it partly filled, with GaO₂)", "on_the_relaxed_bare_face": "each element's outermost atom lies at a depth of 0.0 Å for O, 0.6 Å for Ga and 1.3 Å for Zn", "note": "The lattice lengths are the unstrained crystal's, and the bare levels the strained film's.", "hse06_gap_eV": 4.42, "r2scan_rvv10_gap_without_spin_orbit_coupling_eV": 3.2, "spin_orbit_coupling_included": true, "bare_ionisation_energy_eV": 9.06, "bare_electron_affinity_eV": 4.64}, "fit": "1 cell of ZnGa₂O₄(100) on 1 of Sr₃Sn₂O₇(100), with [01-1] along [001], in 33.1 Å² and 111 atoms; the film is strained by −1.6% and −3.0% in the plane and +2.8% along its normal", "values": {"valence_offset_eV": -2.78, "conduction_offset_eV": -2.49, "work_of_separation_J_per_m2": 1.59, "shortest_distance_across_A": 1.83, "interface_dipole_eV": 0.93, "alignment": "staggered (type II), with the lower conduction edge in ZnGa₂O₄ and the higher valence edge in Sr₃Sn₂O₇"}, "standard_errors": {"work_of_separation_J_per_m2": 0.01, "valence_offset_eV": 0.77, "conduction_offset_eV": 0.77, "interface_dipole_eV": 0.77, "shortest_distance_across_A": 0.02}, "definitions": {"valence_offset_eV": "The film's valence edge less the substrate's.", "conduction_offset_eV": "The film's conduction edge less the substrate's.", "work_of_separation_J_per_m2": "The energy to part the interface into two relaxed slabs, with the film still strained.", "shortest_distance_across_A": "The shortest distance between an atom of the substrate and one of the film.", "interface_dipole_eV": "How far joining raises the film's levels against the substrate's, from where a common vacuum level puts them.", "standard_errors": "Rough allowances for tied endings, a field in a slab, charge in r²SCAN's bands or a semimetal's gap on the k-mesh. They aren't statistical, and leave out the method's own error."}, "search": ["the learned potential PET-MAD, with D3's dispersion, relaxed 32 placings of 2 pairs of endings, and has a work of separation of 1.68 J/m² for this one", "Sr₃Sn₂O₇ ends, before relaxing and in one cell of its face, in Sr₂O₂, Sn₂O₂ at 1.9 Å, O₂ at 2.3 Å", "ZnGa₂O₄ ends, before relaxing and in one cell of its face, in GaO₂, Zn at 1.1 Å, Ga₂O₄ at 2.2 Å (the cut goes through a plane of Ga₂O₄, and leaves it partly filled, with GaO₂)"], "other_endings": ["in the same DFT with ZnGa₂O₄ ending in another arrangement of the same planes, which ranks 0.05 J/m² behind: valence offset −1.25 eV, conduction offset −0.96 eV, dipole +2.47 eV and work of separation 1.57 J/m², with a bare ionisation energy of 9.06 eV for ZnGa₂O₄ and Ga–O nearest across (its joined cell's furthest atom, of O, moved 0.70 Å; less sure, for a rearranged bare slab)", "another pair of endings ties with the first, in this ranking or in the potential's alone, so its values could have come first"], "bonding": "shortest distance across 1.83 Å (Ga–O, the film's atom first); contacts within 1.17 times their covalent radii and 0.7 Å of both atoms' shortest: Ga–O 3.0 per nm² at 1.83 Å, O–Sr 12.1 per nm² at 2.48–2.72 Å", "structure": {"cell_A": [[5.709, 0.0, 0.0], [0.0, 5.791, 0.0], [0.0, 0.0, 53.76]], "symbols": "O O Sr Sr O O Sn Sn O O Sr Sr O O O O Sn Sn O O Sr Sr O O O O Sr Sr O O Sn Sn O O Sr Sr O O O O Sn Sn O O Sr Sr O O O O Ga Zn O O Ga Ga O O Zn O O Ga Ga O O Zn O O Ga Ga O O Zn O O Ga Ga O O Zn O O Ga Ga O O Zn O O Ga Ga O O Zn O O Ga Ga O O Zn O O Ga Ga O O Zn Ga O O", "substrate_atoms": 48, "positions_from_the_learned_potential_A": [[1.44, 1.78, 7.08], [4.27, 4.01, 7.08], [1.43, 4.23, 7.31], [4.27, 1.55, 7.3], [2.85, 5.78, 8.84], [5.7, 0.0, 8.83], [1.43, 1.44, 9.08], [4.28, 4.35, 9.08], [2.86, 2.89, 9.4], [0.01, 2.9, 9.39], [4.28, 1.47, 11.11], [1.43, 4.32, 11.11], [4.28, 4.74, 11.1], [1.42, 1.05, 11.1], [2.85, 2.9, 12.82], [0.0, 2.9, 12.82], [4.28, 4.35, 13.12], [1.43, 1.44, 13.12], [2.85, 0.0, 13.36], [0.0, 0.0, 13.36], [4.28, 1.51, 14.93], [1.43, 4.28, 14.93], [4.28, 4.03, 15.14], [1.43, 1.76, 15.14], [1.43, 4.65, 17.32], [4.28, 1.14, 17.32], [1.43, 1.39, 17.53], [4.28, 4.41, 17.53], [2.85, 2.9, 19.1], [0.0, 2.9, 19.1], [1.43, 4.34, 19.34], [4.28, 1.45, 19.34], [2.85, 0.0, 19.64], [0.0, 0.0, 19.64], [4.36, 4.36, 21.37], [1.51, 1.44, 21.38], [4.2, 1.85, 21.38], [1.37, 3.93, 21.33], [2.97, 5.62, 23.01], [0.14, 0.16, 22.99], [4.24, 1.42, 23.41], [1.39, 4.38, 23.35], [2.62, 2.75, 23.67], [5.52, 3.11, 23.62], [4.08, 4.34, 25.25], [1.15, 1.56, 25.38], [4.4, 0.96, 25.32], [1.5, 4.96, 25.45], [4.22, 1.54, 46.68], [5.69, 4.31, 46.14], [4.94, 0.11, 46.06], [4.28, 2.93, 45.41], [2.5, 0.07, 44.42], [5.62, 0.25, 44.25], [1.36, 1.52, 44.04], [1.16, 4.44, 44.42], [5.69, 2.93, 44.0], [2.57, 3.02, 44.29], [3.98, 0.17, 43.12], [1.29, 4.38, 42.24], [1.35, 1.7, 42.13], [2.71, 3.1, 42.08], [5.58, 3.05, 42.06], [4.12, 1.73, 41.95], [4.13, 4.41, 41.95], [1.28, 0.1, 41.01], [5.46, 3.07, 40.06], [2.82, 3.06, 40.06], [4.14, 4.51, 39.94], [4.14, 1.61, 39.94], [2.82, 0.16, 39.82], [5.46, 0.17, 39.82], [1.28, 3.06, 38.86], [4.13, 1.51, 37.93], [4.14, 4.62, 37.93], [5.57, 0.17, 37.8], [2.71, 0.17, 37.8], [1.29, 4.62, 37.67], [1.28, 1.5, 37.67], [4.14, 3.06, 36.74], [2.6, 0.17, 35.78], [5.67, 0.16, 35.79], [1.28, 1.61, 35.66], [1.28, 4.51, 35.66], [5.67, 3.06, 35.54], [2.6, 3.07, 35.54], [4.14, 0.17, 34.58], [1.28, 4.4, 33.65], [1.29, 1.72, 33.65], [2.71, 3.06, 33.52], [5.57, 3.06, 33.52], [4.14, 1.72, 33.39], [4.13, 4.4, 33.39], [1.28, 0.17, 32.52], [5.47, 3.06, 31.47], [2.8, 3.06, 31.47], [4.14, 4.49, 31.4], [4.14, 1.62, 31.42], [2.82, 0.15, 31.32], [5.46, 0.14, 31.31], [1.29, 3.04, 30.2], [4.14, 1.46, 29.39], [4.13, 4.68, 29.34], [5.59, 0.18, 29.38], [2.67, 0.2, 29.39], [1.3, 4.68, 28.96], [1.27, 1.42, 29.14], [4.15, 2.97, 28.16], [1.34, 4.07, 27.05], [5.51, 3.21, 26.93], [2.71, 2.95, 26.98]], "relaxed_positions_A": [[1.44, 1.78, 7.08], [4.27, 4.01, 7.08], [1.43, 4.23, 7.31], [4.27, 1.55, 7.3], [2.85, 5.78, 8.84], [5.7, 0.0, 8.83], [1.43, 1.44, 9.08], [4.28, 4.35, 9.08], [2.86, 2.89, 9.4], [0.01, 2.9, 9.39], [4.28, 1.47, 11.11], [1.43, 4.32, 11.11], [4.28, 4.74, 11.1], [1.42, 1.05, 11.1], [2.85, 2.9, 12.82], [0.0, 2.9, 12.82], [4.28, 4.35, 13.12], [1.43, 1.44, 13.12], [2.85, 0.0, 13.36], [0.0, 0.0, 13.36], [4.28, 1.51, 14.93], [1.43, 4.28, 14.93], [4.28, 4.03, 15.14], [1.43, 1.76, 15.14], [1.43, 4.65, 17.32], [4.28, 1.14, 17.32], [1.43, 1.39, 17.53], [4.28, 4.41, 17.53], [2.85, 2.9, 19.1], [0.0, 2.9, 19.1], [1.43, 4.34, 19.34], [4.28, 1.45, 19.34], [2.85, 0.0, 19.64], [0.0, 0.0, 19.64], [4.34, 4.35, 21.34], [1.49, 1.44, 21.35], [4.21, 1.84, 21.38], [1.37, 3.93, 21.34], [2.96, 5.62, 23.03], [0.14, 0.16, 23.01], [4.24, 1.43, 23.4], [1.39, 4.38, 23.33], [2.64, 2.77, 23.68], [5.54, 3.09, 23.64], [4.08, 4.34, 25.22], [1.16, 1.54, 25.34], [4.4, 0.97, 25.33], [1.52, 4.95, 25.46], [4.21, 1.53, 46.69], [5.68, 4.3, 46.15], [4.93, 0.11, 46.07], [4.28, 2.92, 45.42], [2.49, 0.06, 44.43], [5.61, 0.24, 44.26], [1.35, 1.51, 44.05], [1.15, 4.44, 44.43], [5.68, 2.92, 44.01], [2.57, 3.02, 44.3], [3.98, 0.16, 43.13], [1.29, 4.38, 42.25], [1.34, 1.7, 42.14], [2.71, 3.09, 42.09], [5.57, 3.05, 42.07], [4.12, 1.72, 41.96], [4.12, 4.4, 41.96], [1.28, 0.09, 41.02], [5.45, 3.06, 40.07], [2.81, 3.05, 40.07], [4.13, 4.5, 39.95], [4.13, 1.61, 39.95], [2.81, 0.16, 39.83], [5.45, 0.16, 39.83], [1.28, 3.06, 38.87], [4.13, 1.5, 37.94], [4.14, 4.61, 37.94], [5.56, 0.16, 37.81], [2.71, 0.16, 37.81], [1.28, 4.61, 37.68], [1.27, 1.5, 37.68], [4.13, 3.06, 36.75], [2.6, 0.16, 35.79], [5.66, 0.16, 35.8], [1.28, 1.61, 35.67], [1.28, 4.5, 35.67], [5.67, 3.05, 35.55], [2.6, 3.06, 35.55], [4.13, 0.16, 34.59], [1.27, 4.39, 33.66], [1.28, 1.72, 33.66], [2.71, 3.06, 33.53], [5.56, 3.06, 33.53], [4.14, 1.72, 33.4], [4.13, 4.39, 33.4], [1.28, 0.16, 32.51], [5.47, 3.06, 31.5], [2.8, 3.05, 31.5], [4.13, 4.48, 31.39], [4.14, 1.61, 31.42], [2.82, 0.15, 31.33], [5.45, 0.13, 31.33], [1.28, 3.04, 30.19], [4.14, 1.46, 29.42], [4.13, 4.67, 29.37], [5.59, 0.16, 29.39], [2.67, 0.2, 29.4], [1.3, 4.67, 28.98], [1.26, 1.41, 29.19], [4.13, 2.94, 28.15], [1.34, 4.06, 27.05], [5.49, 3.24, 26.94], [2.67, 2.89, 27.01]], "largest_force_eV_per_A": 0.043}, "notes_on_the_results": {"warnings": ["ZnGa₂O₄'s bare levels, and so the dipole, are those of its partly filled plane, and may be far from a real surface's. So may the line-up, where the crystals hardly bond.", "Alone, the slab of ZnGa₂O₄ has rearranged, moving an atom of O by 1.7 Å. Its bare levels are that slab's, and the work is measured against it."]}, "run_times": ["structure search with the learned potential PET-MAD and D3 (111 atoms): 341 s on 16 vCPUs (Intel Xeon).", "r²SCAN+rVV10 potentials and edges of a bulk crystal in our DFT code, 2 runs (14 to 24 atoms): 4 to 11 s each on 16 vCPUs (AMD EPYC).", "HSE06 band edges of a bulk crystal in our DFT code (24 atoms): 8 s on 60 vCPUs (AMD EPYC).", "HSE06 band edges of a bulk crystal in our DFT code (14 atoms): 18 s on 16 vCPUs (Intel Xeon).", "r²SCAN+rVV10 relaxation of a slab in our DFT code, 5 runs (48 to 111 atoms): 38 to 684 s each on 16 vCPUs (Intel Xeon).", "r²SCAN+rVV10 single point of a slab in our DFT code, 5 runs (48 to 111 atoms): 20 to 221 s each on 16 vCPUs (Intel Xeon)."]}